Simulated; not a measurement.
{"series": "The size of Mn on a site of Ge in crystals with a gap, at the charge 0", "what_changes": "the host", "about": "These values are gathered from the members' own records, and the series may have further members that aren't given here. A pair of members is compared in the methods that have both. The methods disagree on it if two put it in opposite orders, each by more than any stated margin, and it's otherwise too close to tell if one is within that margin. Signs are counted likewise. A percentage is null where the mean size is within the margin. Agreement between methods doesn't show that they're right.", "quantities": [{"quantity": "the relaxation volume, in Å³", "methods_and_checks": ["Plane-wave PAW DFT, from supercells' stresses, with each method on its own lattice. Against measurements, and as a share of their mean size, HSE06 missed the volumes of 12 dopants in Si, Ge, GaAs and diamond by 20% on average, the pressure shifts of 16 levels in Si, Ge, GaAs and InP by 19%, and the traceless dipoles of 6 defects in Si and diamond by 26%, with every clear sign right. Most of those levels' shifts are largely the band's own. No other host was checked, and so no oxide or nitride."], "members": [{"member": "germanium", "note": "This volume may depend on the supercell."}, {"member": "rutile GeO2", "HSE06": -0.4, "DD-r²SCAN": -0.1, "r²SCAN": -0.2}]}]}